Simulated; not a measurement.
{"material": "Pnma BaCO₃(101) on I-43d Bi₄Ge₃O₁₂(100)", "family": "junctions of semiconductors and insulators", "design": {"substrate": "Bi4Ge3O12", "film": "BaCO3", "fit": 1}, "method": "One abrupt interface between two stoichiometric slabs in vacuum, at 0 K, with the film strained to the substrate. Indices are on the axes of each space group's standard setting. Each crystal was relaxed beforehand in r²SCAN+rVV10 in VASP. The learned potential PET-MAD ranked its faces and endings, and with D3 chose the arrangement, and but for magnetic metals and some other magnets set the film's thinning and inner displacements and each slab's far face, which DFT holds as they are. r²SCAN+rVV10 in our DFT code (PAW, 480 eV, dipole correction) relaxed up to 6 Å on each side of the interface, and the same atoms of each slab alone, for up to three pairs of endings. The values are those of the pair with the highest work of separation less the cost of its two cuts, which is the potential's less what the bare slabs gain in DFT. Band edges are those of the unstrained bulk crystals in HSE06, plus any spin–orbit shift from r²SCAN in VASP, lined up by the atoms' potentials in each slab's middle, and followed to the interface along any field there.", "check_against_measurements": {"summary": "The valence offsets were compared with published measurements on 103 pairs, whatever face was measured, and the conduction offsets on 40, many of them derived from measured gaps. They were 0.91 and 0.93 eV off (root mean square). Half of the valence offsets were within 0.38 eV, but 19 missed by over 1 eV, and the worst by 3.9 eV. Sorted afterwards, those with a face that is said to be made neutral by a partly filled plane, or with a warning of a field, did no better than predicting no change, and those with a gap of over 6 eV were about 1.2 eV off. The work and the dipole are unchecked. About a fifth of the library was added after this comparison: most of its magnets, ordered alloys and semimetals, every crystal of over 24 atoms, and those with Pr, Nd or a noble gas.", "properties": {"valence offset": {"bar": "missed, with a mean error in a change of 0.92 eV, against a bar of 0.35 and 1.76 for predicting no change", "least_change_taken_as_resolved": "0.95 eV"}, "conduction offset": {"bar": "missed, with a mean error in a change of 0.70 eV, against a bar of 0.35 and 1.42 for predicting no change", "least_change_taken_as_resolved": "0.95 eV"}}}, "warnings": ["Only those faces of Bi₄Ge₃O₁₂ that have small cells were tried, so it may have one of lower energy.", "Nothing tests how far the two crystals would react in time, or whether this interface could be grown. Other faces, endings or oxygen contents can give very different values."], "caution": "Some of these results are doubtful; see the notes after them.", "substrate": {"formula": "Bi4Ge3O12", "space_group": "I-43d", "lattice_lengths_A": [10.468, 10.468, 10.468], "face": "(100)", "cells_in_the_ending": 1, "outer_planes_before_relaxing": "O, Ge at 1.3 Å, O₂ at 1.7 Å, Bi₂O₂ at 2.1 Å (the cut goes through a plane of GeO₄, and leaves it partly filled, with O)", "on_the_relaxed_bare_face": "each element's outermost atom lies at a depth of 0.0 Å for O, 1.6 Å for Ge and 2.6 Å for Bi", "r2scan_rvv10_gap_without_spin_orbit_coupling_eV": 4.15, "spin_orbit_coupling_included": true, "bare_ionisation_energy_eV": 8.37}, "film": {"formula": "BaCO3", "space_group": "Pnma", "lattice_lengths_A": [6.271, 5.323, 8.919], "face": "(101)", "cells_in_the_ending": 1, "outer_planes_before_relaxing": "O₂, BaC at 0.3 Å, O₃ at 0.9 Å, BaC at 1.2 Å", "on_the_relaxed_bare_face": "each element's outermost atom lies at a depth of 0.0 Å for O, 0.4 Å for C and 0.4 Å for Ba", "note": "The lattice lengths are the unstrained crystal's, and the bare levels the strained film's.", "r2scan_rvv10_gap_without_spin_orbit_coupling_eV": 4.91, "spin_orbit_coupling_included": true, "bare_ionisation_energy_eV": 6.57}, "fit": "2 cells of BaCO₃(101) on 1 of Bi₄Ge₃O₁₂(100), with [10-1] along [001], in 109.6 Å² and 293 atoms; the film is strained by −1.7% and −4.0% in the plane and +4.2% along its normal", "values": {"valence_offset_eV": 0.35, "work_of_separation_J_per_m2": 0.8, "shortest_distance_across_A": 1.9, "interface_dipole_eV": -1.45, "alignment": "staggered (type II), with the lower conduction edge in Bi₄Ge₃O₁₂ and the higher valence edge in BaCO₃"}, "standard_errors": {}, "definitions": {"valence_offset_eV": "The film's valence edge less the substrate's.", "work_of_separation_J_per_m2": "The energy to part the interface into two relaxed slabs, with the film still strained.", "shortest_distance_across_A": "The shortest distance between an atom of the substrate and one of the film.", "interface_dipole_eV": "How far joining raises the film's levels against the substrate's, from where a common vacuum level puts them."}, "search": ["the learned potential PET-MAD, with D3's dispersion, relaxed 64 placings, and has a work of separation of 0.78 J/m² for this one", "Bi₄Ge₃O₁₂ ends, before relaxing and in one cell of its face, in O, Ge at 1.3 Å, O₂ at 1.7 Å, Bi₂O₂ at 2.1 Å (the cut goes through a plane of GeO₄, and leaves it partly filled, with O)", "BaCO₃ ends, before relaxing and in one cell of its face, in O₂, BaC at 0.3 Å, O₃ at 0.9 Å, BaC at 1.2 Å"], "bonding": "shortest distance across 1.90 Å (O–Ge, the film's atom first); contacts within 1.17 times their covalent radii and 0.7 Å of both atoms' shortest: O–Ge 0.9 per nm² at 1.90 Å, O–Bi 0.9 per nm² at 2.32 Å, Ba–O 7.3 per nm² at 2.68–3.25 Å, Ba–Bi 0.9 per nm² at 3.49 Å", "structure": {"cell_A": [[10.468, 0.0, 0.0], [0.0, 10.468, 0.0], [0.0, 0.0, 56.0]], "symbols": "O Ge O O O O Bi Bi Ge O O O Bi Bi O O O O Ge Ge O O O O Bi Bi Ge O O O O Bi Bi O O O O Ge Ge O O O O Bi Bi Ge O O O O Bi Bi O O O O Ge Ge O O O O Bi Bi Ge O O O O Bi Bi O O O O Ge Ge O O O O Bi Bi Ge O O O O Bi Bi O O O O Ge Ge O O O O Bi Bi Ge O O O O Bi Bi O O O O Ge Ge O O O O Bi Bi Ge O O O Bi Bi O O O O Ge O O O Ba C O O O Ba C O O C Ba O O O C Ba O O O O Ba C O O O Ba C O O C Ba O O O C Ba O O O O Ba C O O O Ba C O O C Ba O O O C Ba O O O O Ba C O O O Ba C O O C Ba O O O C Ba O O O O Ba C O O O Ba C O O C Ba O O O C Ba O O O O Ba C O O O Ba C O O C Ba O O O C Ba O O O O Ba C O O O Ba C O O C Ba O O O C Ba O O O O Ba C O O O Ba C O O C Ba O O O C Ba O O", "substrate_atoms": 133, "positions_from_the_learned_potential_A": [[9.67, 2.54, 7.45], [9.35, 2.39, 9.04], [1.53, 1.19, 10.03], [3.26, 8.94, 9.59], [7.12, 9.29, 10.51], [8.3, 1.27, 9.83], [9.12, 9.41, 10.07], [6.04, 0.76, 10.09], [2.52, 10.26, 10.47], [10.04, 3.36, 10.34], [5.94, 2.96, 10.41], [9.26, 7.38, 10.72], [1.59, 3.17, 11.01], [3.13, 7.12, 11.08], [4.11, 5.18, 10.8], [1.28, 5.75, 11.07], [1.41, 9.27, 11.43], [3.94, 0.55, 11.29], [10.34, 6.53, 11.77], [5.18, 4.01, 11.55], [9.27, 10.02, 12.11], [6.51, 0.93, 12.2], [9.12, 5.56, 12.61], [6.5, 4.78, 12.47], [7.01, 6.95, 12.58], [8.54, 3.48, 12.57], [7.82, 0.04, 12.98], [0.58, 7.41, 13.14], [4.26, 3.14, 12.83], [0.4, 3.26, 12.92], [4.77, 7.24, 12.92], [4.32, 0.97, 13.37], [0.82, 9.57, 13.46], [2.17, 1.36, 13.45], [2.98, 9.21, 13.7], [7.2, 9.11, 13.86], [8.5, 1.34, 13.95], [3.91, 7.88, 14.32], [1.31, 2.62, 14.31], [7.11, 6.54, 14.71], [8.59, 3.93, 14.71], [2.21, 3.93, 15.05], [3.02, 6.54, 15.05], [4.36, 4.36, 15.18], [0.88, 6.11, 15.18], [7.85, 5.23, 15.61], [4.83, 8.59, 15.61], [0.4, 1.87, 15.61], [0.74, 8.25, 15.61], [4.49, 2.21, 15.61], [6.97, 8.73, 16.05], [8.73, 1.74, 16.05], [9.16, 10.07, 16.18], [6.54, 0.4, 16.18], [6.54, 4.49, 16.52], [9.16, 5.98, 16.52], [5.23, 1.31, 16.92], [0.0, 9.16, 16.92], [3.93, 4.49, 17.33], [1.31, 5.98, 17.33], [3.93, 0.4, 17.67], [1.31, 10.07, 17.67], [1.74, 1.74, 17.8], [3.49, 8.73, 17.8], [2.62, 5.23, 18.23], [5.98, 2.21, 18.23], [9.73, 8.25, 18.23], [5.64, 8.59, 18.23], [10.07, 1.87, 18.23], [9.59, 6.11, 18.66], [6.11, 4.36, 18.66], [7.45, 6.54, 18.8], [8.25, 3.93, 18.8], [1.87, 3.93, 19.14], [3.36, 6.54, 19.14], [9.16, 2.62, 19.54], [6.54, 7.85, 19.54], [1.87, 1.31, 19.94], [3.36, 9.16, 19.94], [7.45, 9.16, 20.28], [8.25, 1.31, 20.28], [9.59, 9.59, 20.42], [6.11, 0.88, 20.42], [2.62, 10.47, 20.85], [10.07, 3.36, 20.85], [5.64, 7.11, 20.85], [5.98, 3.02, 20.85], [9.73, 7.45, 20.85], [1.74, 3.49, 21.28], [3.49, 6.97, 21.28], [3.93, 4.83, 21.41], [1.31, 5.64, 21.41], [1.35, 9.73, 21.8], [3.96, 0.71, 21.75], [10.47, 6.55, 22.16], [5.25, 3.95, 22.14], [9.18, 9.7, 22.52], [6.55, 0.79, 22.57], [9.26, 5.64, 23.03], [6.61, 4.89, 22.68], [6.91, 7.03, 23.08], [8.72, 3.5, 22.99], [7.89, 0.02, 23.41], [0.61, 7.51, 23.55], [4.58, 3.09, 23.53], [0.39, 3.42, 23.51], [4.82, 7.52, 23.33], [4.39, 0.92, 23.83], [0.9, 9.78, 23.9], [2.22, 1.4, 23.86], [2.99, 9.3, 24.21], [7.12, 9.19, 24.28], [8.84, 1.27, 24.19], [3.97, 7.97, 24.82], [1.34, 2.63, 24.78], [6.54, 6.25, 25.06], [8.32, 3.78, 25.12], [2.23, 3.93, 25.5], [3.06, 6.5, 25.16], [4.17, 4.73, 25.69], [0.47, 6.15, 25.4], [7.63, 5.18, 25.96], [4.82, 8.52, 26.21], [0.57, 1.75, 26.05], [0.82, 7.81, 26.64], [6.91, 9.25, 26.44], [8.85, 1.68, 26.34], [9.29, 9.88, 26.33], [6.69, 0.82, 26.2], [6.56, 4.61, 27.19], [9.0, 6.21, 26.33], [10.28, 9.01, 27.47], [0.81, 9.8, 28.57], [7.6, 0.62, 48.55], [7.61, 2.86, 48.55], [5.38, 4.35, 48.09], [7.1, 1.74, 48.19], [3.02, 5.47, 47.61], [2.97, 3.24, 47.67], [6.02, 1.74, 47.45], [9.4, 4.35, 47.34], [2.47, 4.36, 47.3], [1.41, 4.36, 46.54], [9.89, 1.73, 46.55], [8.97, 1.73, 45.65], [1.96, 1.74, 45.64], [5.36, 4.39, 45.44], [8.46, 0.62, 45.25], [8.53, 2.85, 45.19], [4.3, 4.38, 44.69], [6.02, 1.77, 44.66], [3.82, 5.49, 44.26], [3.77, 3.28, 44.34], [0.56, 0.64, 43.35], [0.83, 2.84, 43.32], [8.93, 4.39, 42.93], [0.22, 1.79, 42.89], [6.58, 5.51, 42.39], [6.26, 3.3, 42.46], [9.72, 1.9, 42.05], [2.53, 4.41, 42.04], [5.96, 4.46, 41.99], [5.06, 4.55, 41.07], [2.93, 1.69, 41.2], [2.03, 1.78, 40.28], [5.46, 1.82, 40.23], [8.75, 4.34, 40.21], [1.41, 0.73, 39.88], [1.73, 2.93, 39.8], [7.78, 4.45, 39.38], [9.54, 1.84, 39.33], [7.43, 5.6, 38.91], [7.17, 3.4, 38.96], [4.03, 0.64, 38.01], [4.29, 2.84, 37.97], [1.92, 4.39, 37.59], [3.68, 1.79, 37.55], [10.05, 5.51, 37.05], [9.73, 3.3, 37.12], [2.72, 1.9, 36.7], [6.0, 4.41, 36.7], [9.43, 4.46, 36.64], [8.52, 4.55, 35.72], [6.39, 1.69, 35.86], [5.49, 1.78, 34.94], [8.92, 1.82, 34.88], [1.75, 4.34, 34.87], [4.87, 0.73, 34.53], [5.2, 2.93, 34.46], [0.77, 4.45, 34.03], [2.53, 1.84, 33.99], [0.34, 5.6, 33.65], [0.24, 3.38, 33.55], [7.71, 0.8, 32.61], [7.7, 3.02, 32.54], [5.33, 4.44, 32.27], [7.22, 1.9, 32.14], [2.84, 5.62, 31.67], [2.8, 3.38, 31.63], [6.24, 1.87, 31.3], [9.61, 4.54, 31.32], [2.41, 4.51, 31.15], [1.62, 4.55, 30.13], [10.03, 1.93, 30.5], [9.15, 2.0, 29.55], [2.0, 1.59, 29.36], [4.72, 4.58, 29.59], [8.68, 0.92, 29.03], [8.75, 3.14, 29.14], [4.09, 4.46, 28.5], [6.23, 2.19, 28.58], [3.75, 5.54, 27.83], [3.85, 3.33, 27.96], [7.6, 5.85, 48.55], [7.61, 8.09, 48.55], [5.38, 9.59, 48.09], [7.1, 6.97, 48.19], [3.02, 0.24, 47.61], [2.97, 8.48, 47.67], [6.02, 6.98, 47.45], [9.4, 9.59, 47.34], [2.47, 9.59, 47.3], [1.41, 9.59, 46.54], [9.89, 6.97, 46.55], [8.97, 6.97, 45.65], [1.96, 6.98, 45.64], [5.36, 9.62, 45.44], [8.46, 5.86, 45.25], [8.53, 8.09, 45.19], [4.3, 9.62, 44.69], [6.02, 7.0, 44.66], [3.82, 0.26, 44.26], [3.77, 8.51, 44.34], [0.56, 5.87, 43.35], [0.83, 8.07, 43.32], [8.93, 9.62, 42.93], [0.22, 7.02, 42.89], [6.58, 0.27, 42.39], [6.26, 8.53, 42.46], [9.72, 7.13, 42.05], [2.53, 9.64, 42.04], [5.96, 9.69, 41.99], [5.06, 9.78, 41.07], [2.93, 6.92, 41.2], [2.03, 7.01, 40.28], [5.46, 7.06, 40.23], [8.75, 9.58, 40.21], [1.41, 5.96, 39.88], [1.73, 8.17, 39.8], [7.78, 9.68, 39.38], [9.54, 7.08, 39.33], [7.43, 0.37, 38.91], [7.17, 8.63, 38.96], [4.03, 5.87, 38.01], [4.29, 8.07, 37.97], [1.92, 9.62, 37.59], [3.68, 7.02, 37.55], [10.05, 0.27, 37.05], [9.73, 8.53, 37.12], [2.72, 7.13, 36.7], [6.0, 9.64, 36.7], [9.43, 9.69, 36.64], [8.52, 9.78, 35.72], [6.39, 6.92, 35.86], [5.49, 7.01, 34.94], [8.92, 7.06, 34.88], [1.75, 9.58, 34.87], [4.87, 5.96, 34.53], [5.2, 8.17, 34.46], [0.77, 9.68, 34.03], [2.53, 7.08, 33.99], [0.35, 0.37, 33.64], [0.23, 8.62, 33.55], [7.61, 5.91, 32.67], [7.81, 8.11, 32.39], [5.58, 9.67, 32.23], [7.2, 7.0, 32.14], [3.28, 0.43, 31.83], [3.14, 8.68, 32.05], [6.14, 7.0, 31.4], [9.56, 9.81, 31.23], [2.66, 9.79, 31.63], [1.59, 9.79, 30.95], [10.16, 7.27, 30.18], [9.19, 7.14, 29.38], [2.18, 7.4, 29.56], [6.18, 9.75, 28.86], [8.39, 6.18, 29.46], [8.95, 8.09, 28.47], [4.89, 9.8, 29.01], [6.04, 6.83, 28.7], [4.25, 0.4, 28.78], [4.31, 8.75, 29.46]], "relaxed_positions_A": [[9.67, 2.54, 7.45], [9.35, 2.39, 9.04], [1.53, 1.19, 10.03], [3.26, 8.94, 9.59], [7.12, 9.29, 10.51], [8.3, 1.27, 9.83], [9.12, 9.41, 10.07], [6.04, 0.76, 10.09], [2.52, 10.26, 10.47], [10.04, 3.36, 10.34], [5.94, 2.96, 10.41], [9.26, 7.38, 10.72], [1.59, 3.17, 11.01], [3.13, 7.12, 11.08], [4.11, 5.18, 10.8], [1.28, 5.75, 11.07], [1.41, 9.27, 11.43], [3.94, 0.55, 11.29], [10.34, 6.53, 11.77], [5.18, 4.01, 11.55], [9.27, 10.02, 12.11], [6.51, 0.93, 12.2], [9.12, 5.56, 12.61], [6.5, 4.78, 12.47], [7.01, 6.95, 12.58], [8.54, 3.48, 12.57], [7.82, 0.04, 12.98], [0.58, 7.41, 13.14], [4.26, 3.14, 12.83], [0.4, 3.26, 12.92], [4.77, 7.24, 12.92], [4.32, 0.97, 13.37], [0.82, 9.57, 13.46], [2.17, 1.36, 13.45], [2.98, 9.21, 13.7], [7.2, 9.11, 13.86], [8.5, 1.34, 13.95], [3.91, 7.88, 14.32], [1.31, 2.62, 14.31], [7.11, 6.54, 14.71], [8.59, 3.93, 14.71], [2.21, 3.93, 15.05], [3.02, 6.54, 15.05], [4.36, 4.36, 15.18], [0.88, 6.11, 15.18], [7.85, 5.23, 15.61], [4.83, 8.59, 15.61], [0.4, 1.87, 15.61], [0.74, 8.25, 15.61], [4.49, 2.21, 15.61], [6.97, 8.73, 16.05], [8.73, 1.74, 16.05], [9.16, 10.07, 16.18], [6.54, 0.4, 16.18], [6.54, 4.49, 16.52], [9.16, 5.98, 16.52], [5.23, 1.31, 16.92], [0.0, 9.16, 16.92], [3.93, 4.49, 17.33], [1.31, 5.98, 17.33], [3.93, 0.4, 17.67], [1.31, 10.07, 17.67], [1.74, 1.74, 17.8], [3.49, 8.73, 17.8], [2.62, 5.23, 18.23], [5.98, 2.21, 18.23], [9.73, 8.25, 18.23], [5.64, 8.59, 18.23], [10.07, 1.87, 18.23], [9.59, 6.11, 18.66], [6.11, 4.36, 18.66], [7.45, 6.54, 18.8], [8.25, 3.93, 18.8], [1.87, 3.93, 19.14], [3.36, 6.54, 19.14], [9.16, 2.62, 19.54], [6.54, 7.85, 19.54], [1.87, 1.31, 19.94], [3.36, 9.16, 19.94], [7.45, 9.16, 20.28], [8.25, 1.31, 20.28], [9.59, 9.59, 20.42], [6.11, 0.88, 20.42], [2.62, 10.47, 20.85], [10.07, 3.36, 20.85], [5.64, 7.11, 20.85], [5.98, 3.02, 20.85], [9.73, 7.45, 20.85], [1.74, 3.49, 21.28], [3.49, 6.97, 21.28], [3.93, 4.83, 21.41], [1.31, 5.64, 21.41], [1.34, 9.73, 21.8], [3.96, 0.71, 21.75], [10.46, 6.55, 22.16], [5.25, 3.94, 22.15], [9.18, 9.71, 22.51], [6.55, 0.8, 22.56], [9.26, 5.63, 23.04], [6.6, 4.9, 22.68], [6.9, 7.03, 23.08], [8.71, 3.5, 23.0], [7.89, 0.03, 23.4], [0.6, 7.5, 23.55], [4.58, 3.07, 23.52], [0.38, 3.41, 23.52], [4.82, 7.49, 23.33], [4.39, 0.92, 23.83], [0.91, 9.77, 23.91], [2.22, 1.38, 23.84], [2.99, 9.28, 24.18], [7.11, 9.2, 24.28], [8.83, 1.27, 24.2], [3.97, 7.95, 24.81], [1.34, 2.62, 24.77], [6.53, 6.26, 25.05], [8.33, 3.79, 25.12], [2.24, 3.92, 25.48], [3.05, 6.49, 25.18], [4.18, 4.72, 25.69], [0.45, 6.15, 25.4], [7.63, 5.2, 25.96], [4.82, 8.54, 26.2], [0.57, 1.74, 26.04], [0.81, 7.82, 26.64], [6.91, 9.26, 26.44], [8.85, 1.68, 26.33], [9.27, 9.88, 26.32], [6.69, 0.83, 26.19], [6.56, 4.62, 27.2], [8.99, 6.25, 26.32], [10.27, 9.02, 27.47], [0.8, 9.83, 28.55], [7.6, 0.6, 48.52], [7.61, 2.84, 48.52], [5.38, 4.34, 48.06], [7.11, 1.72, 48.16], [3.02, 5.45, 47.58], [2.97, 3.22, 47.64], [6.03, 1.73, 47.42], [9.41, 4.33, 47.31], [2.48, 4.34, 47.27], [1.41, 4.34, 46.51], [9.9, 1.71, 46.52], [8.98, 1.72, 45.62], [1.97, 1.72, 45.61], [5.36, 4.37, 45.41], [8.47, 0.6, 45.22], [8.53, 2.84, 45.16], [4.31, 4.37, 44.66], [6.03, 1.75, 44.63], [3.82, 5.48, 44.23], [3.77, 3.26, 44.31], [0.57, 0.62, 43.32], [0.83, 2.82, 43.29], [8.93, 4.37, 42.9], [0.22, 1.77, 42.86], [6.59, 5.49, 42.36], [6.27, 3.28, 42.43], [9.72, 1.88, 42.02], [2.54, 4.39, 42.01], [5.97, 4.44, 41.96], [5.07, 4.53, 41.04], [2.93, 1.67, 41.17], [2.03, 1.76, 40.25], [5.46, 1.81, 40.2], [8.75, 4.32, 40.18], [1.41, 0.71, 39.85], [1.74, 2.92, 39.77], [7.78, 4.43, 39.35], [9.54, 1.83, 39.3], [7.43, 5.58, 38.88], [7.17, 3.38, 38.93], [4.03, 0.62, 37.98], [4.29, 2.82, 37.94], [1.93, 4.37, 37.56], [3.69, 1.77, 37.52], [10.05, 5.49, 37.02], [9.73, 3.28, 37.09], [2.72, 1.88, 36.67], [6.0, 4.39, 36.67], [9.43, 4.44, 36.61], [8.53, 4.53, 35.69], [6.4, 1.67, 35.83], [5.5, 1.76, 34.91], [8.93, 1.81, 34.85], [1.75, 4.32, 34.84], [4.88, 0.71, 34.5], [5.2, 2.92, 34.43], [0.78, 4.43, 34.0], [2.54, 1.83, 33.96], [0.34, 5.58, 33.62], [0.25, 3.36, 33.52], [7.71, 0.79, 32.58], [7.7, 3.02, 32.49], [5.33, 4.43, 32.25], [7.22, 1.89, 32.11], [2.84, 5.61, 31.64], [2.8, 3.37, 31.61], [6.22, 1.85, 31.29], [9.62, 4.54, 31.3], [2.42, 4.5, 31.12], [1.65, 4.53, 30.09], [10.04, 1.92, 30.49], [9.16, 2.0, 29.54], [2.02, 1.6, 29.38], [4.73, 4.58, 29.58], [8.66, 0.92, 29.04], [8.77, 3.14, 29.11], [4.08, 4.46, 28.49], [6.23, 2.2, 28.58], [3.74, 5.55, 27.82], [3.84, 3.33, 27.94], [7.6, 5.84, 48.52], [7.61, 8.08, 48.52], [5.38, 9.57, 48.06], [7.11, 6.96, 48.16], [3.02, 0.22, 47.58], [2.97, 8.46, 47.64], [6.03, 6.96, 47.42], [9.41, 9.57, 47.31], [2.48, 9.57, 47.27], [1.41, 9.58, 46.51], [9.9, 6.95, 46.52], [8.98, 6.95, 45.62], [1.97, 6.96, 45.61], [5.36, 9.61, 45.41], [8.47, 5.84, 45.22], [8.53, 8.07, 45.16], [4.31, 9.6, 44.66], [6.03, 6.99, 44.63], [3.82, 0.24, 44.23], [3.77, 8.49, 44.31], [0.57, 5.85, 43.32], [0.83, 8.06, 43.29], [8.93, 9.61, 42.9], [0.22, 7.01, 42.86], [6.59, 0.26, 42.36], [6.27, 8.51, 42.43], [9.72, 7.12, 42.02], [2.54, 9.62, 42.01], [5.97, 9.67, 41.96], [5.07, 9.77, 41.04], [2.93, 6.9, 41.17], [2.03, 6.99, 40.25], [5.46, 7.04, 40.2], [8.75, 9.56, 40.18], [1.41, 5.94, 39.85], [1.74, 8.15, 39.77], [7.78, 9.66, 39.35], [9.54, 7.06, 39.3], [7.43, 0.35, 38.88], [7.17, 8.61, 38.93], [4.03, 5.85, 37.98], [4.29, 8.06, 37.94], [1.93, 9.61, 37.56], [3.69, 7.01, 37.52], [10.05, 0.26, 37.02], [9.73, 8.51, 37.09], [2.72, 7.12, 36.67], [6.0, 9.62, 36.67], [9.43, 9.67, 36.61], [8.53, 9.77, 35.69], [6.4, 6.9, 35.83], [5.5, 6.99, 34.91], [8.93, 7.04, 34.85], [1.75, 9.56, 34.84], [4.88, 5.94, 34.5], [5.2, 8.15, 34.43], [0.78, 9.66, 34.0], [2.54, 7.06, 33.96], [0.35, 0.35, 33.61], [0.23, 8.6, 33.53], [7.62, 5.9, 32.64], [7.81, 8.09, 32.36], [5.58, 9.66, 32.2], [7.2, 6.99, 32.11], [3.28, 0.43, 31.78], [3.13, 8.68, 32.04], [6.14, 6.99, 31.37], [9.55, 9.8, 31.2], [2.66, 9.79, 31.6], [1.59, 9.77, 30.92], [10.19, 7.25, 30.15], [9.19, 7.14, 29.37], [2.21, 7.4, 29.54], [6.19, 9.77, 28.85], [8.38, 6.19, 29.45], [8.94, 8.11, 28.48], [4.89, 9.83, 28.99], [6.03, 6.85, 28.69], [4.26, 0.41, 28.68], [4.31, 8.8, 29.5]], "largest_force_eV_per_A": 0.079}, "notes_on_the_results": {"warnings": ["Bi₄Ge₃O₁₂'s bare levels, and so the dipole, are those of its partly filled plane, and may be far from a real surface's. So may the line-up, where the crystals hardly bond.", "The joined cell has rearranged, moving an atom of O in Bi₄Ge₃O₁₂ by 2.2 Å and an atom of O in BaCO₃ by 1.4 Å, and another search could end elsewhere.", "In the joined cell, through much of the slab of BaCO₃, some distances between neighbours have changed by about 0.3 Å beyond any strain, so it may no longer have the structure that is named."]}, "run_times": ["structure search with the learned potential PET-MAD and D3 (293 atoms): 2,351 s on 16 vCPUs (AMD EPYC).", "r²SCAN+rVV10 potentials and edges of a bulk crystal in our DFT code, 2 runs (20 to 38 atoms): 6 to 28 s each on 16 vCPUs (AMD EPYC).", "HSE06 band edges of a bulk crystal in our DFT code (38 atoms): 45 s on 60 vCPUs (AMD EPYC).", "HSE06 band edges of a bulk crystal in our DFT code (20 atoms): 8 s on 16 vCPUs (AMD EPYC).", "r²SCAN+rVV10 relaxation of a slab in our DFT code, 3 runs (133 to 293 atoms): 116 to 768 s each on 16 vCPUs (AMD EPYC, Intel Xeon).", "r²SCAN+rVV10 single point of a slab in our DFT code, 3 runs (133 to 293 atoms): 84 to 266 s each on 16 vCPUs (AMD EPYC)."]}